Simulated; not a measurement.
{"step": "NH2* + O* → NH* + OH*", "face": "TiN(100)", "method": "r²SCAN+rVV10 single points in two plane-wave PAW programs, our DFT code and VASP 6.6.1 (at 600 eV, mostly on its GW or hard potentials, with real-space projectors and from a rough start in RPBE), on a saddle and the minima on its two sides, as rev-vdW-DF2 made them from a learned potential's path. They share the slab of 96 atoms, the k-mesh and the smearing. Both values are without spin, so that they can be compared. rev-vdW-DF2 found no moment at the saddle, though r²SCAN may have a lower, magnetic state. The minima needn't be the lowest states of the reactants and products, and a star marks what is adsorbed. This tests the programs, and says nothing of the functional's own error.", "bonded": {"before": "N to 1 Ti; O to 1 Ti", "top": "N to 1 Ti; O to 1 Ti", "after": "N to 1 Ti; O to 1 Ti"}, "top_above_the_minimum_before_it_eV": {"our DFT code": 0.666, "VASP": 0.663, "difference": "0.003 eV, 0.5% of their mean size"}, "top_above_the_minimum_after_it_eV": {"our DFT code": 0.112, "VASP": 0.109, "difference": "0.003 eV, 2.7% of their mean size"}, "run_times": ["r²SCAN+rVV10 single point on a slab in our DFT code, with a search for lower electronic states, 3 runs (100 atoms): 130 to 317 s each on 16 vCPUs (AMD EPYC, Intel Xeon)."]}